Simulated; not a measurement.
{"reaction": "MoI4 + H2O → MoH(OH)I4", "what": "Oxidative addition in the gas: the metal inserts into the O–H bond of H2O.", "about": "One reaction of two uncharged molecules in the gas. The first is a precursor for atomic layer or chemical vapour deposition, a fragment of one or the product of its earlier exchanges, and the other a co-reactant, etchant, by-product or radical that it may meet. Such reactions run where doses overlap, and are only analogues of those on a surface. The reaction was listed by rule, so the same pair may react faster in another way, and its molecules may never have been made. Each is taken as a monomer, though some, such as BH3 and many of Al's, dimerise. Formulas show which atoms are joined, and no multiple bonds.", "method": {"program": "PySCF 2.15.1, in Gaussian basis sets with density fitting. Elements beyond Kr have scalar-relativistic core potentials, and lighter ones no relativity.", "search": "The learned potential OrbMol-v2 searched each molecule's shapes, conformers and spins. It sought the path from random guesses with the bonds half made, and by drawing the free molecules together, and followed each saddle down on both sides. Isomers of one complex are taken to interconvert freely.", "structures": "The lowest few forms of each molecule and the lowest path's saddles were relaxed in ωB97X-D3(BJ), in def2-TZVP with def2-SVP on C and H. So were that path's intermediates, and the reactants' complex and the deepest one where the potential binds them by over 34 kJ/mol, in one whole spin. That functional also gave the harmonic vibrations (by finite differences), the dipoles, the Mayer bond orders and the Hirshfeld charges, whose free atoms are spherical, spin-restricted Hartree–Fock ones.", "energies": "Single points on those structures in def2-TZVPD, with no counterpoise correction. ωB97M-V is the main method, and each molecule has the spin that is lowest in it. Open shells are unrestricted, and so is a singlet saddle, pair's complex or molecule with a partly filled d shell, where ωB97X-D3(BJ) finds that lower. Those states were tested for stability only in that functional, from which the others start. The d⁰ molecules of Cr, Ru and Os were tested too, unless a doubt says otherwise, but are taken as open shells only where all four functionals prefer that by 8 kJ/mol or more, since exact exchange favours it. Other singlet molecules are restricted and untested. r²SCAN has no exact exchange, and usually puts barriers too low. Spin–orbit coupling is left out, but for the levels of free O, OH and halogen atoms, which are from separate first-order PBE0 runs in our DFT code.", "CCSD(T)": "On restricted Hartree–Fock orbitals with a frozen core, in def2-TZVPP, plus MP2's change on going to def2-QZVPP. It isn't extrapolated to a complete basis. Transition metals' outer s and p shells, and the d shells of Ga to Br and In to I, are correlated in these valence bases with no counterpoise correction, which overbinds their saddles and complexes (by up to 26 kJ/mol, or 39%, in a few tests in MP2).", "thermal_terms": "Ideal gases at 1 bar, of rigid rotors with unscaled harmonic vibrations, each in one conformer. The entropy of modes under about 100 cm⁻¹ is damped by Grimme's formula. All the methods share these terms."}, "known_errors": ["Against measurements on small molecules, ωB97M-V missed three of our five marks. Its reaction enthalpies are off by 7 kJ/mol on average (8%) in 27 cases with no transition metal, which passed, and by 20 (24%) in 14 with one, which missed. Its 16 rates of abstraction are off threefold on average, which passed. Its 12 other rates are off twentyfold, and their changes between like cases by 106%, which missed. The worst are its only two of transition metals: Ti(NMe2)4 with NH3 is ten million times too slow, for no known reason, and Fe(CO)4 with H2, which changes spin, 20,000 times too fast. Its 20 activation energies are off by 7 kJ/mol (42%), which missed. In that order CCSD(T), which lacks that Ti case, is off by 6%, 16%, elevenfold, eightfold and 21%. Four more cases have no calculated rate. Nearly all the rates are of silanes and germanes, and none is of Mo, W, Ru, Rh or Ir, nor of an exchange between centres, a silylation, an addition to an oxo or a transfer of O.", "In 47 random cases with a rate, most of them small, a separate search from other random starts gave one over ten times higher in 1 (2%), by 300,000 times, and over ten times lower in 2.", "DFT refines only the potential's lowest saddle for a stage, unless that fails. "], "molecules": {"MoI4": {"spin": "triplet", "other_spins_over_it_kJ_mol": {"singlet, as one determinant that mixes spins (⟨S²⟩ is 1.01 in ωB97M-V), so the pure spin's gap can be twice this": {"ωB97M-V": 33.4, "PW6B95-D3(BJ)": 30.6, "PBE0-D3(BJ)": 33.5, "r²SCAN-D4": 39.8}}, "charges_e": ["Mo +0.34"], "dipole_D": 0.0, "symmetry_number": 12}, "H2O": {"spin": "singlet", "reacting_bonds": ["O–H 0.96 Å, order 1.00"], "dipole_D": 2.05, "symmetry_number": 2}, "MoH(OH)I4": {"spin": "singlet", "reacting_bonds": ["Mo–O 1.85 Å, order 1.15", "Mo–H 1.63 Å, order 0.79"], "charges_e": ["Mo +0.48"], "dipole_D": 1.89, "symmetry_number": 1}}, "the_parted_bond_in_the_product": "O–H 3.21 Å, order 0.00", "reaction_enthalpy_at_298_K_kJ_mol": {"ωB97M-V": 122.7, "PW6B95-D3(BJ)": 102.0, "PBE0-D3(BJ)": 101.3, "r²SCAN-D4": 77.8, "CCSD(T)": 91.6, "range": "44.9 kJ/mol, 45% of their mean size", "signs": "agree"}, "of_which_zero_point_kJ_mol": 4.3, "reaction_entropy_at_298_K_J_mol_K": -145.3, "ωB97M-V_reaction_free_energy_at_1_bar_kJ_mol": {"100 °C": 176.8, "200 °C": 190.9, "300 °C": 204.7, "400 °C": 218.4}, "paths": [{"whole_spin": "singlet", "tries": 192, "path": "The lowest found, which DFT didn't confirm whole, so it has no rate. A lower one may exist.", "stages": [{"no_saddle_in_DFT": "The potential has one between the reactants' complex and the product. DFT converged one from it, but its descents didn't reach those minima.", "electronic_energy_of_the_potentials_saddle_over_the_free_reactants_kJ_mol": {"ωB97M-V": 218.0, "PW6B95-D3(BJ)": 197.7, "PBE0-D3(BJ)": 198.3, "r²SCAN-D4": 174.2, "range": "43.8 kJ/mol, 22% of their mean size", "signs": "agree"}}]}, {"whole_spin": "triplet", "tries": 240, "path": "None was found, which doesn't show that the reaction is slow.", "lowest_complexes_found": [{"what": "the reactants' complex", "enthalpy_over_the_free_reactants_at_298_K_kJ_mol": {"ωB97M-V": -52.1, "PW6B95-D3(BJ)": -43.9, "PBE0-D3(BJ)": -45.3, "r²SCAN-D4": -41.7, "range": "10.4 kJ/mol, 23% of their mean size", "signs": "agree"}, "entropy_at_298_K_J_mol_K": -124.1, "parting": ["O–H 0.97 Å, order 0.94"], "forming": ["Mo–O 2.31 Å, order 0.33", "Mo–H 2.79 Å, order 0.00"], "charge_on_the_first_reactants_atoms_e": -0.15, "spin_on_them": 1.97}]}], "run_times": ["search over shapes, conformers and spins, with the learned potential OrbMol-v2, 3 runs (3 to 8 atoms): 13 to 53 s each on 4 vCPUs (AMD EPYC, Intel Xeon).", "ωB97X-D3(BJ) relaxations and vibrations, and single points in four functionals, in PySCF (5 atoms): 7,653 s on 16 vCPUs (AMD EPYC).", "ωB97X-D3(BJ) relaxations and vibrations, and single points in four functionals, in PySCF (3 atoms): 18 s on 4 vCPUs (AMD EPYC).", "ωB97X-D3(BJ) relaxations and vibrations, and single points in four functionals, in PySCF (8 atoms): 3,302 s on 8 vCPUs (AMD EPYC).", "search for a reaction's path, with the learned potential OrbMol-v2, 4 runs (8 atoms): 130 to 223 s each on 16 vCPUs (AMD EPYC).", "ωB97X-D3(BJ) saddle search and vibrations, and single points in four functionals, in PySCF (8 atoms): 7,725 s on 8 vCPUs (AMD EPYC).", "ωB97X-D3(BJ) relaxation of a complex, its vibrations, and single points in four functionals, in PySCF (8 atoms): 2,279 s on 8 vCPUs (AMD EPYC).", "CCSD(T) in a triple-zeta basis, and MP2 in that and a quadruple-zeta one, in PySCF, 2 runs (5 to 8 atoms): 3,744 to 5,067 s each on 32 vCPUs (AMD EPYC).", "CCSD(T) in a triple-zeta basis, and MP2 in that and a quadruple-zeta one, in PySCF (3 atoms): 5 s on 4 vCPUs (AMD EPYC)."]}